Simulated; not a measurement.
{"series": "Mg at the Σ3 (112)[1-10] symmetric tilt boundary of bcc metals", "what_changes": "the host", "about": "These values are gathered from the members' own records, and the series may have further members that aren't given here. A pair of members is compared in the methods that have both. The methods disagree on it if two put it in opposite orders, each by more than any stated margin, and it's otherwise too close to tell if one is within that margin. Signs are counted likewise. A percentage is null where the mean size is within the margin. Agreement between methods doesn't show that they're right.", "quantities": [{"quantity": "segregation energy, in eV: the guest's lowest form at the boundary less its lowest in the bulk, so negative where it's bound", "methods_and_checks": ["r²SCAN relaxations, from a learned potential's search, with the other methods as single points on those structures, scaled to their own lattices. They're at 0 K, with one guest in a small periodic cell. In our tests on 14 cases in metals, twice the area moved the lowest segregation energy by 0.04 eV on average (6% of the mean size, and at most 0.20 eV), and the change in the work of separation by 0.05 eV on average (5% of the mean size, and at most 0.39 eV). Harder searches on other potentials found a form over 0.05 eV lower, in the bulk or at the boundary, in none of 40 random cases, and on the faces in 1 of 40. This sort missed its lab check, of segregation energies in metals. Differences between guests' enthalpies in one metal were off by 0.43 eV, or 139% of their measured size. The median of three of our higher-energy boundaries stood for a polycrystal. Ours is the lowest site's energy at 0 K, while a measurement is made hot, and averages over many sites."], "members": [{"member": "Mo", "r²SCAN": -0.02, "PBEsol": 0.02, "RPBE": 0.0}, {"member": "W", "r²SCAN": -0.12, "PBEsol": -0.04, "RPBE": -0.07}], "agreement": {"margin": 0.05, "all methods": {"on_each_member's_sign": {"agree": 0, "disagree": 0, "too_close_to_tell": 2}, "on_each_pair's_order": {"agree": 1, "disagree": 0}}, "PBEsol against r²SCAN": {"on_each_member's_sign": {"agree": 0, "disagree": 0, "too_close_to_tell": 2}, "on_each_pair's_order": {"agree": 1, "disagree": 0}, "mean_difference": 0.06, "mean_absolute_difference_as_percent_of_the_mean_size": 85.7, "mean_absolute_difference_in_changes_between_members_as_percent_of_their_mean_size": 40.0}, "RPBE against r²SCAN": {"on_each_member's_sign": {"agree": 1, "disagree": 0, "too_close_to_tell": 1}, "on_each_pair's_order": {"agree": 1, "disagree": 0}, "mean_difference": 0.035, "mean_absolute_difference_as_percent_of_the_mean_size": 50.0, "mean_absolute_difference_in_changes_between_members_as_percent_of_their_mean_size": 30.0}}}, {"quantity": "change in the ideal work of separation, in eV for each guest, when the boundary is parted into two free faces, with the guest in its lowest form on or just under either face", "methods_and_checks": ["r²SCAN relaxations, from a learned potential's search, with the other methods as single points on those structures, scaled to their own lattices. They're at 0 K, with one guest in a small periodic cell. In our tests on 14 cases in metals, twice the area moved the lowest segregation energy by 0.04 eV on average (6% of the mean size, and at most 0.20 eV), and the change in the work of separation by 0.05 eV on average (5% of the mean size, and at most 0.39 eV). Harder searches on other potentials found a form over 0.05 eV lower, in the bulk or at the boundary, in none of 40 random cases, and on the faces in 1 of 40. This sort passed its lab check, of the sign of a guest's effect on cohesion in metals. Most of those measurements are loose, and the size of the change is unchecked."], "members": [{"member": "Mo", "r²SCAN": -1.56, "PBEsol": -1.69, "RPBE": -1.45}, {"member": "W", "r²SCAN": -2.06, "PBEsol": -2.15, "RPBE": -1.93}], "agreement": {"margin": 0.05, "all methods": {"on_each_member's_sign": {"agree": 2, "disagree": 0}, "on_each_pair's_order": {"agree": 1, "disagree": 0}}, "PBEsol against r²SCAN": {"on_each_member's_sign": {"agree": 2, "disagree": 0}, "on_each_pair's_order": {"agree": 1, "disagree": 0}, "mean_difference": -0.11, "mean_absolute_difference_as_percent_of_the_mean_size": 6.1, "mean_absolute_difference_in_changes_between_members_as_percent_of_their_mean_size": 8.0}, "RPBE against r²SCAN": {"on_each_member's_sign": {"agree": 2, "disagree": 0}, "on_each_pair's_order": {"agree": 1, "disagree": 0}, "mean_difference": 0.12, "mean_absolute_difference_as_percent_of_the_mean_size": 6.6, "mean_absolute_difference_in_changes_between_members_as_percent_of_their_mean_size": 4.0}}}]}